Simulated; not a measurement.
{"series": "A film of polar (Pca2₁) ZrO₂ (001), 8 cation planes thick, at the polar bulk's lattice, between Mo(110) electrodes, polarised upwards, with one O moved from the film's outermost layer into the electrode", "what_changes": "the defect's depth, from the bottom", "about": "These values are gathered from the members' own records, and the series may have further members that aren't given here. A pair of members is compared in the methods that have both. The methods disagree on it if two put it in opposite orders, each by more than any stated margin, and it's otherwise too close to tell if one is within that margin. Signs are counted likewise. A percentage is null where the mean size is within the margin. Agreement between methods doesn't show that they're right.", "quantities": [{"quantity": "the energy to make the defect, in eV", "methods_and_checks": ["Each is a shorted, periodic stack at 0 K, relaxed in r²SCAN+rVV10 in VASP from one domain, with interfaces that the learned potential PET-MAD proposed. The other methods are single points on that structure. The electrodes are strained onto the film, by amounts and in cells that can differ between members. An alloy is one ordered arrangement. A stack with an electrode of pure Fe, Co or Ni has collinear spin, and any other has no spin, even if it's magnetic. A defect can trade electrons with the electrodes, and a charged one is then a sheet of charge, which can cost more than a dilute one would. Against measurements of which electrode takes more oxygen from Hf₀.₅Zr₀.₅O₂, three of four pairs are in the right order, which just misses our mark. TiN rightly comes before RuO₂, Mo and Pt, but W wrongly comes after Pt, by 0.3 eV (9%). Faces of nearly the same energy can have very different barriers, and the search can miss a lower one. Between HfO₂, Hf₀.₅Zr₀.₅O₂ and ZrO₂ on one electrode, beyond the usual shift between those films, 30% of the barriers differed by over 0.25 eV (14% of their mean), and the worst by 2.5 eV, which can reverse the change on switching. So such a difference may come from the face that was found, and not from the film or electrode."], "members": [{"member": "at the bottom face", "note": "There is one in 80 Å², and the emptied site is -1.5 Å above the bottom cation plane and the atom is -3.5 Å above the bottom cation plane.", "r²SCAN+rVV10": 2.94, "PBEsol": 2.88, "LDA": 2.82, "RPBE": 2.92}, {"member": "at the top face", "note": "There is one in 80 Å², and the emptied site is 18.9 Å above the bottom cation plane and the atom is 21.2 Å above the bottom cation plane.", "r²SCAN+rVV10": 2.42, "PBEsol": 2.21, "LDA": 2.1, "RPBE": 2.44}], "agreement": {"margin": 0.05, "all methods": {"on_each_member's_sign": {"agree": 2, "disagree": 0}, "on_each_pair's_order": {"agree": 1, "disagree": 0}}, "PBEsol against r²SCAN+rVV10": {"on_each_member's_sign": {"agree": 2, "disagree": 0}, "on_each_pair's_order": {"agree": 1, "disagree": 0}, "mean_difference": -0.135, "mean_absolute_difference_as_percent_of_the_mean_size": 5.0, "mean_absolute_difference_in_changes_between_members_as_percent_of_their_mean_size": 28.8}, "LDA against r²SCAN+rVV10": {"on_each_member's_sign": {"agree": 2, "disagree": 0}, "on_each_pair's_order": {"agree": 1, "disagree": 0}, "mean_difference": -0.22, "mean_absolute_difference_as_percent_of_the_mean_size": 8.2, "mean_absolute_difference_in_changes_between_members_as_percent_of_their_mean_size": 38.5}, "RPBE against r²SCAN+rVV10": {"on_each_member's_sign": {"agree": 2, "disagree": 0}, "on_each_pair's_order": {"agree": 1, "disagree": 0}, "mean_difference": 0.0, "mean_absolute_difference_as_percent_of_the_mean_size": 0.7, "mean_absolute_difference_in_changes_between_members_as_percent_of_their_mean_size": 7.7}}}]}